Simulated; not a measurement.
{"material": "I-42d CuGaS₂(110) on Pnma YAlO₃(100)", "family": "junctions of semiconductors and insulators", "design": {"substrate": "YAlO3", "film": "CuGaS2", "fit": 1}, "method": "One abrupt interface between two stoichiometric slabs in vacuum, at 0 K, with the film strained to the substrate. Indices are on the axes of each space group's standard setting. Each crystal was relaxed beforehand in r²SCAN+rVV10 in VASP. The learned potential PET-MAD ranked its faces and endings, and with D3 chose the arrangement, and but for magnetic metals and some other magnets set the film's thinning and inner displacements and each slab's far face, which DFT holds as they are. r²SCAN+rVV10 in our DFT code (PAW, 480 eV, dipole correction) relaxed up to 6 Å on each side of the interface, and the same atoms of each slab alone, for up to three pairs of endings. The values are those of the pair with the highest work of separation less the cost of its two cuts, which is the potential's less what the bare slabs gain in DFT. Band edges are those of the unstrained bulk crystals in HSE06, plus any spin–orbit shift from r²SCAN in VASP, lined up by the atoms' potentials in each slab's middle, and followed to the interface along any field there.", "check_against_measurements": {"summary": "The valence offsets were compared with published measurements on 103 pairs, whatever face was measured, and the conduction offsets on 40, many of them derived from measured gaps. They were 0.91 and 0.93 eV off (root mean square). Half of the valence offsets were within 0.38 eV, but 19 missed by over 1 eV, and the worst by 3.9 eV. Sorted afterwards, those with a face that is said to be made neutral by a partly filled plane, or with a warning of a field, did no better than predicting no change, and those with a gap of over 6 eV were about 1.2 eV off. The work and the dipole are unchecked. About a fifth of the library was added after this comparison: most of its magnets, ordered alloys and semimetals, every crystal of over 24 atoms, and those with Pr, Nd or a noble gas.", "properties": {"valence offset": {"bar": "missed, with a mean error in a change of 0.92 eV, against a bar of 0.35 and 1.76 for predicting no change", "least_change_taken_as_resolved": "0.95 eV"}, "conduction offset": {"bar": "missed, with a mean error in a change of 0.70 eV, against a bar of 0.35 and 1.42 for predicting no change", "least_change_taken_as_resolved": "0.95 eV"}}}, "known_limit": "Our DFT code often warns that a k-mesh, which is shifted off Γ, lacks the crystal's symmetry. For 107 bulk crystals with that warning, the HSE06 gaps were within 0.1 eV of VASP's. Its effect on the slabs is untested.", "warnings": ["Nothing tests how far the two crystals would react in time, or whether this interface could be grown. Other faces, endings or oxygen contents can give very different values."], "substrate": {"formula": "YAlO3", "space_group": "Pnma", "lattice_lengths_A": [5.308, 7.359, 5.168], "face": "(100)", "cells_in_the_ending": 1, "outer_planes_before_relaxing": "O₂, YAl₂O at 1.0 Å, YO at 1.3 Å, O₂ at 2.2 Å", "on_the_relaxed_bare_face": "each element's outermost atom lies at a depth of 0.0 Å for O, 0.6 Å for Y and 1.0 Å for Al", "hse06_gap_eV": 7.36, "r2scan_rvv10_gap_without_spin_orbit_coupling_eV": 6.24, "spin_orbit_coupling_included": true, "bare_ionisation_energy_eV": 7.95, "bare_electron_affinity_eV": 0.59}, "film": {"formula": "CuGaS2", "space_group": "I-42d", "lattice_lengths_A": [5.306, 5.306, 10.462], "face": "(110)", "cells_in_the_ending": 1, "outer_planes_before_relaxing": "CuGaS₂, CuGaS₂ at 1.9 Å", "on_the_relaxed_bare_face": "each element's outermost atom lies at a depth of 0.0 Å for S, 0.9 Å for Ga and 0.9 Å for Cu", "note": "The lattice lengths are the unstrained crystal's, and the bare levels the strained film's.", "hse06_gap_eV": 2.18, "r2scan_rvv10_gap_without_spin_orbit_coupling_eV": 1.28, "spin_orbit_coupling_included": true, "bare_ionisation_energy_eV": 6.02, "bare_electron_affinity_eV": 3.84}, "fit": "2 cells of CuGaS₂(110) on 2 of YAlO₃(100), with [1-10] along [010], in 76.1 Å² and 236 atoms; the film is strained by −1.2% and −1.9% in the plane and +1.2% along its normal", "values": {"valence_offset_eV": 3.17, "conduction_offset_eV": -2.0, "work_of_separation_J_per_m2": 1.34, "shortest_distance_across_A": 1.91, "interface_dipole_eV": 1.25, "alignment": "straddling (type I), with the lower conduction edge in CuGaS₂ and the higher valence edge in CuGaS₂"}, "standard_errors": {}, "definitions": {"valence_offset_eV": "The film's valence edge less the substrate's.", "conduction_offset_eV": "The film's conduction edge less the substrate's.", "work_of_separation_J_per_m2": "The energy to part the interface into two relaxed slabs, with the film still strained.", "shortest_distance_across_A": "The shortest distance between an atom of the substrate and one of the film.", "interface_dipole_eV": "How far joining raises the film's levels against the substrate's, from where a common vacuum level puts them."}, "search": ["the learned potential PET-MAD, with D3's dispersion, relaxed 32 placings, and has a work of separation of 1.37 J/m² for this one", "YAlO₃ ends, before relaxing and in one cell of its face, in O₂, YAl₂O at 1.0 Å, YO at 1.3 Å, O₂ at 2.2 Å", "CuGaS₂ ends, before relaxing and in one cell of its face, in CuGaS₂, CuGaS₂ at 1.9 Å"], "other_endings": [], "bonding": "shortest distance across 1.91 Å (Ga–O, the film's atom first); contacts within 1.17 times their covalent radii and 0.7 Å of both atoms' shortest: Ga–O 2.6 per nm² at 1.91 Å, Cu–O 2.6 per nm² at 2.09–2.10 Å, S–Y 5.3 per nm² at 2.75–3.16 Å", "structure": {"cell_A": [[0.0, 7.359, 0.0], [-10.336, 0.0, 0.0], [0.0, 0.0, 53.76]], "symbols": "O O Y O Al Al O Y O O O O Y O Al Al O Y O O O O Y O Al Al O Y O O O O Y O Al Al O Y O O O O Y O Al Al O Y O O O O Y O Al Al O Y O O O O Y O Al Al O Y O O O O Y O Al Al O Y O O O O Y O Al Al O Y O O O O Y O Al Al O Y O O O O Y O Al Al O Y O O O O Y O Al Al O Y O O O O Y O Al Al O Y O O O O Y O Al Al O Y O O S Cu Ga S S Cu Ga S S Cu Ga S S Cu Ga S S Cu Ga S S Cu Ga S S Cu Ga S S Cu Ga S S Cu Ga S S Cu Ga S S Cu Ga S S Cu Ga S S Cu Ga S S Cu Ga S S Cu Ga S S Cu Ga S S Cu Ga S S Cu Ga S S Cu Ga S S Cu Ga S S Cu Ga S S Cu Ga S S Cu Ga S S Cu Ga S", "substrate_atoms": 140, "positions_from_the_learned_potential_A": [[-1.65, 3.56, 6.5], [-1.65, 0.12, 6.5], [-2.44, 5.52, 7.16], [-4.74, 1.84, 7.23], [-5.29, 0.09, 7.51], [-5.29, 3.59, 7.5], [-0.22, 5.52, 7.43], [-2.55, 1.84, 7.58], [-3.67, 3.98, 8.46], [-3.67, 7.06, 8.46], [-1.04, 3.37, 9.06], [-1.04, 0.31, 9.06], [-5.05, 5.52, 9.77], [-3.02, 1.84, 9.95], [-2.59, 0.02, 10.06], [-2.59, 3.66, 10.06], [-2.16, 5.52, 10.15], [-0.05, 1.84, 10.39], [-4.09, 4.01, 11.19], [-4.09, 7.03, 11.19], [-1.52, 3.36, 11.64], [-1.52, 0.32, 11.64], [-2.64, 5.52, 12.47], [-4.74, 1.84, 12.63], [-5.17, 0.0, 12.74], [-5.17, 3.68, 12.74], [-0.43, 5.52, 12.85], [-2.52, 1.84, 13.02], [-3.65, 4.0, 13.84], [-3.65, 7.04, 13.84], [-1.07, 3.36, 14.3], [-1.07, 0.32, 14.3], [-5.11, 5.52, 15.12], [-3.01, 1.84, 15.29], [-2.58, 0.0, 15.4], [-2.58, 3.68, 15.4], [-2.15, 5.52, 15.51], [-0.06, 1.84, 15.67], [-4.1, 4.0, 16.49], [-4.1, 7.04, 16.49], [-1.52, 3.36, 16.95], [-1.52, 0.32, 16.95], [-2.64, 5.52, 17.77], [-4.74, 1.84, 17.94], [-5.17, 0.0, 18.05], [-5.17, 3.68, 18.05], [-0.43, 5.52, 18.16], [-2.52, 1.84, 18.33], [-3.63, 3.99, 19.12], [-3.64, 7.04, 19.14], [-1.06, 3.38, 19.64], [-1.06, 0.3, 19.64], [-5.12, 5.52, 20.41], [-2.96, 1.83, 20.59], [-2.58, 7.34, 20.74], [-2.59, 3.69, 20.72], [-2.17, 5.52, 20.89], [-0.02, 1.83, 20.92], [-4.17, 3.94, 21.67], [-4.13, 7.08, 21.71], [-1.62, 3.37, 22.41], [-1.63, 0.3, 22.48], [-2.59, 5.51, 23.29], [-4.82, 1.83, 23.14], [-5.13, 7.31, 23.16], [-5.12, 3.75, 23.2], [-0.36, 5.51, 23.16], [-2.71, 1.89, 23.79], [-3.69, 3.85, 24.33], [-3.85, 7.22, 24.49], [-6.82, 3.56, 6.5], [-6.82, 0.12, 6.5], [-7.61, 5.52, 7.16], [-9.91, 1.84, 7.23], [-0.12, 0.09, 7.51], [-0.12, 3.59, 7.5], [-5.38, 5.52, 7.43], [-7.72, 1.84, 7.58], [-8.83, 3.98, 8.46], [-8.83, 7.06, 8.46], [-6.21, 3.37, 9.06], [-6.2, 0.31, 9.06], [-10.22, 5.52, 9.77], [-8.18, 1.84, 9.95], [-7.76, 0.02, 10.06], [-7.76, 3.66, 10.06], [-7.33, 5.52, 10.15], [-5.22, 1.84, 10.39], [-9.26, 4.01, 11.19], [-9.26, 7.03, 11.19], [-6.69, 3.36, 11.64], [-6.69, 0.32, 11.64], [-7.81, 5.52, 12.47], [-9.91, 1.84, 12.63], [0.0, 0.0, 12.74], [0.0, 3.68, 12.74], [-5.6, 5.52, 12.85], [-7.69, 1.84, 13.02], [-8.82, 4.0, 13.84], [-8.82, 7.04, 13.84], [-6.23, 3.36, 14.3], [-6.23, 0.32, 14.3], [-10.28, 5.52, 15.12], [-8.18, 1.84, 15.29], [-7.75, 0.0, 15.4], [-7.75, 3.68, 15.4], [-7.32, 5.52, 15.51], [-5.23, 1.84, 15.67], [-9.27, 4.0, 16.49], [-9.27, 7.04, 16.49], [-6.69, 3.36, 16.95], [-6.69, 0.32, 16.95], [-7.81, 5.52, 17.77], [-9.91, 1.84, 17.94], [0.0, 0.0, 18.05], [0.0, 3.68, 18.05], [-5.6, 5.52, 18.16], [-7.69, 1.84, 18.33], [-8.8, 4.0, 19.13], [-8.8, 7.05, 19.12], [-6.23, 3.39, 19.64], [-6.23, 0.3, 19.64], [-10.29, 5.52, 20.42], [-8.13, 1.84, 20.57], [-7.76, 7.35, 20.72], [-7.74, 3.69, 20.73], [-7.35, 5.52, 20.89], [-5.19, 1.85, 20.92], [-9.29, 3.93, 21.7], [-9.33, 7.13, 21.67], [-6.79, 3.37, 22.47], [-6.78, 0.32, 22.41], [-7.79, 5.53, 23.24], [-10.03, 1.85, 23.18], [-10.28, 7.3, 23.2], [-10.3, 3.73, 23.15], [-5.58, 5.54, 23.26], [-7.88, 1.79, 23.81], [-9.02, 3.84, 24.48], [-8.86, 7.19, 24.33], [-8.88, 0.06, 46.91], [-7.84, 5.51, 46.35], [-2.76, 5.7, 46.38], [-3.66, 0.09, 47.26], [-6.14, 5.6, 44.95], [-4.63, 0.01, 45.2], [-10.1, 7.35, 45.0], [-6.18, 1.79, 44.99], [-3.61, 0.04, 43.12], [-2.29, 5.54, 43.1], [-7.45, 5.57, 43.1], [-8.8, 0.03, 43.1], [-6.19, 1.88, 41.2], [-4.86, 3.71, 41.2], [-4.88, 0.03, 41.2], [-6.2, 5.54, 41.2], [-8.78, 0.02, 39.3], [-7.45, 5.55, 39.3], [-2.29, 5.55, 39.3], [-3.61, 0.04, 39.3], [-6.19, 5.55, 37.4], [-4.86, 0.03, 37.4], [-4.88, 3.71, 37.4], [-6.2, 1.86, 37.4], [-3.61, 0.02, 35.51], [-2.28, 5.55, 35.5], [-7.46, 5.55, 35.51], [-8.78, 0.04, 35.5], [-6.19, 1.88, 33.61], [-4.86, 3.71, 33.6], [-4.88, 0.03, 33.61], [-6.2, 5.54, 33.6], [-8.78, 0.02, 31.71], [-2.28, 1.87, 31.71], [-2.29, 5.55, 31.71], [-3.61, 0.04, 31.71], [-6.18, 5.57, 29.83], [-4.86, 0.06, 29.81], [-4.88, 3.7, 29.8], [-6.22, 1.87, 29.79], [-3.58, 0.01, 27.94], [-2.22, 5.53, 27.94], [-2.3, 1.88, 27.92], [-8.8, 0.04, 27.89], [-6.18, 1.81, 25.95], [-4.9, 3.67, 26.04], [-4.87, 7.3, 26.1], [-6.27, 5.5, 26.05], [-3.71, 3.74, 46.91], [-2.67, 1.83, 46.35], [-7.93, 2.02, 46.38], [-8.83, 3.77, 47.26], [-0.97, 1.92, 44.95], [-9.8, 3.68, 45.2], [-4.93, 3.67, 45.0], [-1.01, 5.47, 44.99], [-8.77, 3.72, 43.12], [-7.46, 1.86, 43.1], [-2.28, 1.89, 43.1], [-3.64, 3.71, 43.1], [-1.03, 5.55, 41.2], [-10.03, 0.03, 41.2], [-10.04, 3.71, 41.2], [-1.03, 1.86, 41.2], [-3.61, 3.7, 39.3], [-2.28, 1.87, 39.3], [-7.46, 1.87, 39.3], [-8.78, 3.71, 39.3], [-1.03, 1.88, 37.4], [-10.03, 3.71, 37.4], [-10.04, 0.03, 37.4], [-1.03, 5.54, 37.4], [-8.78, 3.7, 35.51], [-7.45, 1.87, 35.5], [-2.29, 1.87, 35.51], [-3.61, 3.71, 35.5], [-1.03, 5.55, 33.61], [-10.03, 0.03, 33.6], [-10.04, 3.71, 33.61], [-1.03, 1.86, 33.6], [-3.61, 3.7, 31.71], [-7.45, 5.55, 31.71], [-7.46, 1.87, 31.71], [-8.78, 3.71, 31.71], [-1.02, 1.88, 29.81], [-10.02, 3.71, 29.8], [-10.04, 0.03, 29.8], [-1.01, 5.54, 29.83], [-8.77, 3.69, 27.91], [-7.42, 1.85, 27.84], [-7.47, 5.56, 27.96], [-3.61, 3.72, 27.91], [-1.22, 5.59, 25.94], [-10.14, 7.34, 26.03], [-10.06, 3.95, 26.08], [-0.99, 1.93, 26.02]], "relaxed_positions_A": [[-1.65, 3.56, 6.5], [-1.65, 0.12, 6.5], [-2.44, 5.52, 7.16], [-4.74, 1.84, 7.23], [-5.29, 0.09, 7.51], [-5.29, 3.59, 7.5], [-0.22, 5.52, 7.43], [-2.55, 1.84, 7.58], [-3.67, 3.98, 8.46], [-3.67, 7.06, 8.46], [-1.04, 3.37, 9.06], [-1.04, 0.31, 9.06], [-5.05, 5.52, 9.77], [-3.02, 1.84, 9.95], [-2.59, 0.02, 10.06], [-2.59, 3.66, 10.06], [-2.16, 5.52, 10.15], [-0.05, 1.84, 10.39], [-4.09, 4.01, 11.19], [-4.09, 7.03, 11.19], [-1.52, 3.36, 11.64], [-1.52, 0.32, 11.64], [-2.64, 5.52, 12.47], [-4.74, 1.84, 12.63], [-5.17, 0.0, 12.74], [-5.17, 3.68, 12.74], [-0.43, 5.52, 12.85], [-2.52, 1.84, 13.02], [-3.65, 4.0, 13.84], [-3.65, 7.04, 13.84], [-1.07, 3.36, 14.3], [-1.07, 0.32, 14.3], [-5.11, 5.52, 15.12], [-3.01, 1.84, 15.29], [-2.58, 0.0, 15.4], [-2.58, 3.68, 15.4], [-2.15, 5.52, 15.51], [-0.06, 1.84, 15.67], [-4.1, 4.0, 16.49], [-4.1, 7.04, 16.49], [-1.52, 3.36, 16.95], [-1.52, 0.32, 16.95], [-2.64, 5.52, 17.77], [-4.74, 1.84, 17.94], [-5.17, 0.0, 18.05], [-5.17, 3.68, 18.05], [-0.43, 5.52, 18.16], [-2.52, 1.84, 18.33], [-3.63, 3.99, 19.12], [-3.64, 7.05, 19.13], [-1.06, 3.38, 19.64], [-1.06, 0.3, 19.64], [-5.12, 5.52, 20.41], [-2.96, 1.84, 20.59], [-2.58, 7.34, 20.74], [-2.59, 3.7, 20.72], [-2.17, 5.52, 20.87], [-0.02, 1.83, 20.93], [-4.16, 3.94, 21.67], [-4.12, 7.08, 21.71], [-1.61, 3.37, 22.41], [-1.62, 0.31, 22.46], [-2.59, 5.51, 23.29], [-4.82, 1.83, 23.13], [-5.13, 7.31, 23.16], [-5.11, 3.74, 23.19], [-0.36, 5.51, 23.15], [-2.7, 1.89, 23.78], [-3.69, 3.84, 24.33], [-3.83, 7.22, 24.48], [-6.82, 3.56, 6.5], [-6.82, 0.12, 6.5], [-7.61, 5.52, 7.16], [-9.91, 1.84, 7.23], [-0.12, 0.09, 7.51], [-0.12, 3.59, 7.5], [-5.38, 5.52, 7.43], [-7.72, 1.84, 7.58], [-8.83, 3.98, 8.46], [-8.83, 7.06, 8.46], [-6.21, 3.37, 9.06], [-6.2, 0.31, 9.06], [-10.22, 5.52, 9.77], [-8.18, 1.84, 9.95], [-7.76, 0.02, 10.06], [-7.76, 3.66, 10.06], [-7.33, 5.52, 10.15], [-5.22, 1.84, 10.39], [-9.26, 4.01, 11.19], [-9.26, 7.03, 11.19], [-6.69, 3.36, 11.64], [-6.69, 0.32, 11.64], [-7.81, 5.52, 12.47], [-9.91, 1.84, 12.63], [0.0, 0.0, 12.74], [0.0, 3.68, 12.74], [-5.6, 5.52, 12.85], [-7.69, 1.84, 13.02], [-8.82, 4.0, 13.84], [-8.82, 7.04, 13.84], [-6.23, 3.36, 14.3], [-6.23, 0.32, 14.3], [-10.28, 5.52, 15.12], [-8.18, 1.84, 15.29], [-7.75, 0.0, 15.4], [-7.75, 3.68, 15.4], [-7.32, 5.52, 15.51], [-5.23, 1.84, 15.67], [-9.27, 4.0, 16.49], [-9.27, 7.04, 16.49], [-6.69, 3.36, 16.95], [-6.69, 0.32, 16.95], [-7.81, 5.52, 17.77], [-9.91, 1.84, 17.94], [0.0, 0.0, 18.05], [0.0, 3.68, 18.05], [-5.6, 5.52, 18.16], [-7.69, 1.84, 18.33], [-8.8, 3.99, 19.13], [-8.8, 7.05, 19.12], [-6.23, 3.39, 19.64], [-6.23, 0.3, 19.63], [-10.29, 5.52, 20.43], [-8.13, 1.84, 20.58], [-7.75, 7.35, 20.72], [-7.74, 3.69, 20.73], [-7.34, 5.52, 20.88], [-5.19, 1.85, 20.92], [-9.28, 3.93, 21.7], [-9.32, 7.13, 21.67], [-6.78, 3.37, 22.46], [-6.77, 0.32, 22.41], [-7.78, 5.54, 23.25], [-10.03, 1.85, 23.18], [-10.28, 7.3, 23.19], [-10.29, 3.74, 23.15], [-5.56, 5.53, 23.24], [-7.88, 1.8, 23.8], [-9.01, 3.84, 24.48], [-8.86, 7.19, 24.33], [-8.89, 0.05, 46.91], [-7.85, 5.5, 46.35], [-2.77, 5.69, 46.38], [-3.66, 0.08, 47.26], [-6.15, 5.59, 44.95], [-4.64, -0.0, 45.2], [-10.1, 7.34, 45.0], [-6.18, 1.78, 44.98], [-3.61, 0.03, 43.12], [-2.3, 5.53, 43.09], [-7.46, 5.56, 43.09], [-8.81, 0.03, 43.09], [-6.2, 1.87, 41.2], [-4.87, 3.7, 41.2], [-4.88, 0.02, 41.2], [-6.2, 5.53, 41.2], [-8.79, 0.01, 39.3], [-7.45, 5.54, 39.3], [-2.3, 5.54, 39.3], [-3.62, 0.03, 39.3], [-6.2, 5.55, 37.4], [-4.87, 0.02, 37.4], [-4.88, 3.7, 37.4], [-6.2, 1.85, 37.4], [-3.62, 0.01, 35.5], [-2.29, 5.54, 35.5], [-7.46, 5.54, 35.5], [-8.79, 0.03, 35.5], [-6.2, 1.87, 33.6], [-4.87, 3.7, 33.6], [-4.88, 0.02, 33.6], [-6.2, 5.53, 33.6], [-8.79, 0.01, 31.7], [-2.29, 1.86, 31.7], [-2.3, 5.54, 31.71], [-3.62, 0.03, 31.7], [-6.19, 5.56, 29.83], [-4.88, 0.04, 29.81], [-4.88, 3.69, 29.8], [-6.22, 1.86, 29.79], [-3.58, -0.0, 27.95], [-2.26, 5.51, 27.92], [-2.29, 1.87, 27.92], [-8.8, 0.02, 27.89], [-6.18, 1.78, 25.95], [-4.91, 3.66, 26.01], [-4.85, 7.3, 26.09], [-6.27, 5.5, 26.03], [-3.72, 3.73, 46.91], [-2.68, 1.82, 46.35], [-7.93, 2.01, 46.38], [-8.83, 3.76, 47.26], [-0.98, 1.91, 44.95], [-9.81, 3.68, 45.2], [-4.94, 3.66, 45.0], [-1.02, 5.46, 44.98], [-8.78, 3.71, 43.12], [-7.47, 1.86, 43.09], [-2.29, 1.89, 43.09], [-3.64, 3.7, 43.09], [-1.03, 5.55, 41.2], [-10.04, 0.02, 41.2], [-10.05, 3.7, 41.2], [-1.04, 1.85, 41.2], [-3.62, 3.69, 39.3], [-2.29, 1.86, 39.3], [-7.46, 1.86, 39.3], [-8.79, 3.71, 39.3], [-1.03, 1.87, 37.4], [-10.04, 3.7, 37.4], [-10.05, 0.02, 37.4], [-1.04, 5.53, 37.4], [-8.79, 3.69, 35.5], [-7.45, 1.86, 35.5], [-2.3, 1.86, 35.5], [-3.62, 3.71, 35.5], [-1.03, 5.55, 33.6], [-10.04, 0.02, 33.6], [-10.05, 3.7, 33.6], [-1.04, 1.85, 33.6], [-3.62, 3.69, 31.7], [-7.45, 5.54, 31.7], [-7.46, 1.86, 31.71], [-8.79, 3.71, 31.7], [-1.03, 1.87, 29.81], [-10.04, 3.7, 29.81], [-10.05, 0.02, 29.8], [-1.02, 5.53, 29.82], [-8.76, 3.68, 27.92], [-7.43, 1.83, 27.84], [-7.46, 5.55, 27.95], [-3.62, 3.7, 27.9], [-1.21, 5.58, 25.94], [-10.12, 7.33, 26.0], [-10.04, 3.96, 26.08], [-0.98, 1.93, 26.02]], "largest_force_eV_per_A": 0.05}, "run_times": ["structure search with the learned potential PET-MAD and D3 (236 atoms): 454 s on 16 vCPUs (Intel Xeon).", "r²SCAN+rVV10 potentials and edges of a bulk crystal in our DFT code, 2 runs (8 to 20 atoms): 7 to 11 s each on 16 vCPUs (AMD EPYC).", "HSE06 band edges of a bulk crystal in our DFT code, 2 runs (8 to 20 atoms): 8 to 11 s each on 16 vCPUs (AMD EPYC).", "r²SCAN+rVV10 relaxation of a slab in our DFT code, 3 runs (96 to 236 atoms): 87 to 936 s each on 16 vCPUs (AMD EPYC, Intel Xeon).", "r²SCAN+rVV10 single point of a slab in our DFT code, 3 runs (96 to 236 atoms): 51 to 522 s each on 16 vCPUs (AMD EPYC, Intel Xeon)."]}